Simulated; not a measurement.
{"property": "structure and energy of a dislocation's core", "host": "InN", "host_structure": "wurtzite", "dislocation": "threading mixed (a+c) dislocation", "burgers_vector": "1/3⟨11-23⟩, 6.73 Å long", "line": "[0001]", "glide_plane": "{1-100}", "form": "5/7 ring (rings as seen along the line)", "series": "The threading mixed (a+c) dislocation by host and by form, and the dislocations of InN.", "cell": "A periodic cell of 336 atoms, 5.7 Å long along the line, has two straight dislocations of opposite sign. Each lies 21 Å from the nearest other, and the cell was strained to cancel its mean stress, except along the line.", "method": "Plane-wave PAW DFT, at 0 K, with no vibrations or spin–orbit coupling. Every run has a cutoff of 330 eV (the middle of its fade, and below the program's default for many elements) and Gaussian smearing of 0.01 eV. r²SCAN relaxed the structures, at its own lattice. The values in HSE06 and LAK are single points on those, scaled for LAK to its own volume. Each supercell's energy follows the DFT code's search for lower electronic states, magnetic ones included. Forces are under 0.005 eV/Å on a 1×1×2 k-mesh that is shifted by a quarter step. The final energies and bands are on Γ-centred meshes, of 1×1×8 in r²SCAN and LAK, and 1×1×4 in HSE06.", "search": "Classical potentials, fitted to other crystals of this sort or to this one, relaxed 2397 starts from elasticity, some after heating. DFT relaxed 3 of their low or well-known forms. It also relaxed 3 from further searches in this crystal or its relatives, by DFT or with a potential's help. The learned potential PET-MAD then relaxed 320 random leaps from the lowest, and DFT relaxed 1 of its other forms. Only neutral, stoichiometric cells of this period were tried.", "definition": "Energies are for each Å of one dislocation, as the mean of the two. The excess is over the same atoms in the perfect crystal, and depends on this cell. The core's energy is that less the array's anisotropic elastic energy, such that a lone dipole of width d along x has 2 E_core + 2 K ln(d/b). So it depends on the choice of b as the core's radius. The excess volume is the cell's over the crystal's for the same atoms, at the crystal's length along the line. It includes the change that would cancel the relaxation's leftover stress, by linear elasticity. Forms are compared by the core's energy, with r²SCAN's elastic energies in every method.", "known_errors": "This kind of calculation missed its check against measurements. Only 4 of 11 HSE06 level depths were within a factor of 1.5 (median error 61%), and those of partials in CdTe, ZnSe and GaN, which charge each other in these cells, were 680–850% too deep. r²SCAN matched 9 of 11 imaged forms, no better than guessing, missing AlN's edge and GaN's mixed core. Two spacings in CdTe were 1% and 11% too wide. Energies and bond lengths are unchecked. For the lowest forms of 12 partials and Lomer dislocations, a cell with 1.8 times the atoms changed the core's energy by 0.005 eV/Å (2%) on average, and the array's HSE06 gap by 0.05 eV (5%). Split and metallic cores can change several times as much. In 19 random cases, twice as many leaps from another seed found a lower form twice, by up to 0.015 eV/Å (4%), and once missed the first search's, by 0.07 eV/Å (12%). In 58 tests of r²SCAN, PBEsol and RPBE on small cells, these settings gave forces within 0.5% of those at 600 eV with the default cores.", "doubts": ["Some of these results are doubtful; see the notes after them."], "excess_energy_eV_per_ang": {"r²SCAN": 2.679, "HSE06": 2.856, "LAK": 2.842}, "agreement": "They span 0.177 eV/Å, or 6% of their mean size.", "in_r²SCAN": {"core_energy_eV_per_ang": 1.702, "elastic_energy_eV_per_ang": 0.977, "prefactor_K_eV_per_ang": 1.353, "excess_volume_ang3_per_ang": -3.8, "crystal": {"lattice_ang": {"a": 3.548, "c": 5.722}, "stiffness_GPa": {"C11": 223, "C12": 110, "C13": 91, "C33": 228, "C44": 51}}}, "forms": {"energy_over_r²SCAN's_lowest_form_eV_per_ang": {"a bonding from a further search": {"r²SCAN": 0.0, "HSE06": 0.0, "LAK": 0.0}, "5/7 ring (rings as seen along the line)": {"r²SCAN": 0.199, "HSE06": 0.221, "LAK": 0.222}}, "agreement": "No method puts another form more than 0.005 eV/Å below r²SCAN's lowest.", "caution": "Some of these results are doubtful; see the notes after them.", "starts_that_gave_no_form_of_their_own": {"double 5/6 ring, around a split column": "It became another, higher form."}, "notes_on_the_results": {"caution": ["The forms' two cores ended from 21 to 23 Å apart along x. The elastic term makes up for that only roughly: one 60° core of Si differed by 0.06 eV/Å (18%) between 17 and 21 Å."]}}, "Kohn_Sham_levels": {"about": "In eV above the perfect crystal's valence edge, as the potential at the atoms farthest from the cores places it, and at the mesh's k-points. They include the shifts from the array's strain. Where has_gap is false, bands overlap or are partly filled. bands has up to four filled and four empty ones that reach into the gap (in a magnetic cell each is one spin's), each as its lowest and highest level, its filling, and at its end nearest mid-gap its shares within 2.3 bonds of each core (where an even spread gives 0.08).", "r²SCAN": {"crystal's_gap": 0.08, "highest_filled_level": 0.47, "lowest_empty_level": 0.45, "has_gap": false}, "HSE06": {"crystal's_gap": 0.68, "highest_filled_level": 0.46, "lowest_empty_level": 0.54, "has_gap": false, "sum_of_the_moments'_sizes_muB": 0.42, "bands": [[-0.12, 0.3, 1.0, 0.33, 0.33], [-0.12, 0.32, 1.0, 0.24, 0.24], [0.1, 0.45, 1.0, 0.12, 0.12], [0.1, 0.54, 0.75, 0.42, 0.41], [0.46, 2.99, 0.25, 0.1, 0.11], [0.56, 2.99, 0.0, 0.37, 0.38]]}, "LAK": {"crystal's_gap": 0.23, "highest_filled_level": 0.5, "lowest_empty_level": 0.48, "has_gap": false}}, "structure_in_r²SCAN": {"about": "z is along the line, and y normal to {1-100}. The atoms nearest to a core are given as element, x, y and z in Å from its middle, and Löwdin charge in e (less the cell's mean). Atoms count as bonded within 1.2 times the crystal's bond, and like ones that share no unlike neighbour within 1.22 times their covalent radii's sum and 1.4 bonds (1.5 if both lack a neighbour).", "cell_ang": [[21.1, -21.54, 2.21], [21.08, 21.54, -3.51], [0.0, 0.0, 5.72]], "one of the two cores": {"period_ang": 5.72, "in_5.72_ang_of_line": {"rings_of_3_4_5_or_7_atoms": {}, "atoms_without_their_four_usual_neighbours": {}}, "shortest_and_longest_bonds_ang": {"In–N": [2.09, 2.43]}, "least_and_greatest_bond_angle_deg": [83, 141], "least_and_greatest_Voronoi_volume_percent_over_the_crystal's": [-9.9, 12.1], "atoms": ["N -0.62 0.17 2.34 -0.88", "In -0.68 0.33 0.17 0.87", "In 1.31 0.31 3.26 0.89", "N 1.34 0.52 5.42 -0.89", "In -2.22 -0.80 3.49 0.88", "N -1.43 2.03 4.55 -0.88", "N -2.31 -0.99 5.68 -0.85", "In -1.28 2.24 2.39 0.87", "In 1.92 2.28 1.01 0.88", "N 2.90 -0.73 2.19 -0.87", "N 1.81 2.39 3.15 -0.90", "In 2.89 -0.87 5.72 0.88", "In -1.65 -2.84 1.23 0.87", "N -1.59 -2.92 3.42 -0.85", "In 0.31 3.33 4.54 0.87", "N 0.07 3.36 0.97 -0.89", "N 2.33 -2.77 4.52 -0.86", "In 2.32 -2.84 2.32 0.85", "N 0.40 -3.72 1.12 -0.83", "In 0.33 -3.74 4.63 0.85", "N -4.05 0.06 2.65 -0.89", "In -4.09 0.15 0.47 0.88"]}}, "notes_on_the_results": {"doubts": ["In r²SCAN this cell has little or no gap, so its energy and structure may depend on the few k-points along the line, and a hybrid's gap or moments there can be false.", "The DFT code warned of excitonic_instability in HSE06.", "The lowest form is in two parts, which the subtracted elastic energy takes as one thin line. "]}, "run_times": ["r²SCAN relaxations of a clean dipole's atoms and cell, in the DFT code, 6 runs (336 atoms): 906 to 1,761 s each on 16 vCPUs (AMD EPYC).", "r²SCAN single point of a clean dipole, with a search for lower electronic states, in the DFT code (336 atoms): 57 s on one H200.", "HSE06 single point of a clean dipole, with a search for lower electronic states, in the DFT code (336 atoms): 95 s on one H200.", "LAK single point of a clean dipole, with a search for lower electronic states, in the DFT code (336 atoms): 77 s on one H200.", "a search for other forms of the cores, with the learned potential PET-MAD, 2 runs (336 atoms): 494 to 624 s each on 16 vCPUs (AMD EPYC).", "r²SCAN single point of the perfect supercell, with a search for lower electronic states, in the DFT code (336 atoms): 31 s on one H200.", "HSE06 single point of the perfect supercell, with a search for lower electronic states, in the DFT code (336 atoms): 42 s on one H200.", "LAK single point of the perfect supercell, with a search for lower electronic states, in the DFT code (336 atoms): 34 s on one H200."]}